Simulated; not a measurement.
{"series": "Diffusion of O along grain boundaries of Ta (bcc)", "what_changes": "the boundary", "about": "These values are gathered from the members' own records, and the series may have further members that aren't given here. A pair of members is compared in the methods that have both. The methods disagree on it if two put it in opposite orders, each by more than any stated margin, and it's otherwise too close to tell if one is within that margin. Signs are counted likewise. A percentage is null where the mean size is within the margin. Agreement between methods doesn't show that they're right.", "quantities": [{"quantity": "activation energy in the easiest direction, in eV", "methods_and_checks": ["r²SCAN forms and saddles in the DFT code, from a learned potential's search, with the other methods as single points on those structures, scaled to their own lattices. They're at 0 K, with one defect in a small periodic cell. Each activation energy counts from the lowest state in its own cell, so a boundary that binds the mover can have a higher one than the crystal and still carry more. H, B, C, N and O were made to travel only as interstitials. This sort missed its lab check, of activation energies in metals. Differences between guests in one metal were off by 0.41 eV, or 148% of their measured size. Differences between metals' self-diffusion were off by 0.50 eV, or 54% of their measured size. Most guests' measurements are of the triple product, which includes segregation, and were compared with the route's top over the guest in the perfect crystal. The median of three of our higher-energy boundaries stood for a polycrystal. Each was taken in its easiest direction, though a real polycrystal needs the harder ones too."], "members": [{"member": "Σ3 (112)[1-10] symmetric tilt boundary", "r²SCAN": 1.46, "PBEsol": 1.46, "RPBE": 1.27}, {"member": "Σ7 (321)[-111] symmetric tilt boundary", "note": "For O on a site, at the boundary: the host can rebuild around it into a structure that is 0.20 eV lower in r²SCAN, at the relaxations' settings. That was set aside, so its forms here are only metastable.", "r²SCAN": 0.85, "PBEsol": 0.83, "RPBE": 0.67}, {"member": "Σ11 (332)[1-10] symmetric tilt boundary", "r²SCAN": 1.6, "PBEsol": 1.65, "RPBE": 1.48}, {"member": "Σ9 (114)[1-10] symmetric tilt boundary", "r²SCAN": 1.43, "PBEsol": 1.38, "RPBE": 1.21}, {"member": "Σ3 (111)[1-10] symmetric tilt boundary", "r²SCAN": 1.96, "PBEsol": 1.81, "RPBE": 1.69}, {"member": "Σ5 (310)[001] symmetric tilt boundary", "r²SCAN": 1.26, "PBEsol": 1.09, "RPBE": 1.01}, {"member": "Σ5 (210)[001] symmetric tilt boundary", "r²SCAN": 1.53, "PBEsol": 1.49, "RPBE": 1.29}], "agreement": {"margin": 0.05, "all methods": {"on_each_member's_sign": {"agree": 7, "disagree": 0}, "on_each_pair's_order": {"agree": 19, "disagree": 0, "too_close_to_tell": 2}}, "PBEsol against r²SCAN": {"on_each_member's_sign": {"agree": 7, "disagree": 0}, "on_each_pair's_order": {"agree": 19, "disagree": 0, "too_close_to_tell": 2}, "mean_difference": -0.0543, "mean_absolute_difference_as_percent_of_the_mean_size": 4.8, "mean_absolute_difference_in_changes_between_members_as_percent_of_their_mean_size": 24.1}, "RPBE against r²SCAN": {"on_each_member's_sign": {"agree": 7, "disagree": 0}, "on_each_pair's_order": {"agree": 19, "disagree": 0, "too_close_to_tell": 2}, "mean_difference": -0.21, "mean_absolute_difference_as_percent_of_the_mean_size": 14.6, "mean_absolute_difference_in_changes_between_members_as_percent_of_their_mean_size": 15.6}}}, {"quantity": "segregation energy of the lowest state, in eV (negative where it's bound)", "methods_and_checks": ["r²SCAN forms and saddles in the DFT code, from a learned potential's search, with the other methods as single points on those structures, scaled to their own lattices. They're at 0 K, with one defect in a small periodic cell. Each activation energy counts from the lowest state in its own cell, so a boundary that binds the mover can have a higher one than the crystal and still carry more. H, B, C, N and O were made to travel only as interstitials. This sort missed its lab check, of activation energies in metals. Differences between guests in one metal were off by 0.41 eV, or 148% of their measured size. Differences between metals' self-diffusion were off by 0.50 eV, or 54% of their measured size. Most guests' measurements are of the triple product, which includes segregation, and were compared with the route's top over the guest in the perfect crystal. The median of three of our higher-energy boundaries stood for a polycrystal. Each was taken in its easiest direction, though a real polycrystal needs the harder ones too."], "members": [{"member": "Σ3 (112)[1-10] symmetric tilt boundary", "r²SCAN": -0.32, "PBEsol": -0.35, "RPBE": -0.31}, {"member": "Σ7 (321)[-111] symmetric tilt boundary", "note": "For O on a site, at the boundary: the host can rebuild around it into a structure that is 0.20 eV lower in r²SCAN, at the relaxations' settings. That was set aside, so its forms here are only metastable.", "r²SCAN": -0.22, "PBEsol": -0.32, "RPBE": -0.24}, {"member": "Σ11 (332)[1-10] symmetric tilt boundary", "r²SCAN": -0.29, "PBEsol": -0.39, "RPBE": -0.4}, {"member": "Σ9 (114)[1-10] symmetric tilt boundary", "r²SCAN": -0.35, "PBEsol": -0.35, "RPBE": -0.35}, {"member": "Σ3 (111)[1-10] symmetric tilt boundary", "r²SCAN": -0.59, "PBEsol": -0.62, "RPBE": -0.56}, {"member": "Σ5 (310)[001] symmetric tilt boundary", "r²SCAN": -0.44, "PBEsol": -0.47, "RPBE": -0.44}, {"member": "Σ5 (210)[001] symmetric tilt boundary", "r²SCAN": -0.63, "PBEsol": -0.7, "RPBE": -0.6}], "agreement": {"margin": 0.05, "all methods": {"on_each_member's_sign": {"agree": 7, "disagree": 0}, "on_each_pair's_order": {"agree": 14, "disagree": 0, "too_close_to_tell": 7}}, "PBEsol against r²SCAN": {"on_each_member's_sign": {"agree": 7, "disagree": 0}, "on_each_pair's_order": {"agree": 15, "disagree": 0, "too_close_to_tell": 6}, "mean_difference": -0.0514, "mean_absolute_difference_as_percent_of_the_mean_size": 12.7, "mean_absolute_difference_in_changes_between_members_as_percent_of_their_mean_size": 24.6}, "RPBE against r²SCAN": {"on_each_member's_sign": {"agree": 7, "disagree": 0}, "on_each_pair's_order": {"agree": 16, "disagree": 0, "too_close_to_tell": 5}, "mean_difference": -0.00857, "mean_absolute_difference_as_percent_of_the_mean_size": 7.0, "mean_absolute_difference_in_changes_between_members_as_percent_of_their_mean_size": 27.2}}}, {"quantity": "activation energy in the easiest direction less the perfect crystal's, in eV", "methods_and_checks": ["r²SCAN forms and saddles in the DFT code, from a learned potential's search, with the other methods as single points on those structures, scaled to their own lattices. They're at 0 K, with one defect in a small periodic cell. Each activation energy counts from the lowest state in its own cell, so a boundary that binds the mover can have a higher one than the crystal and still carry more. H, B, C, N and O were made to travel only as interstitials. This sort missed its lab check, of activation energies in metals. Differences between guests in one metal were off by 0.41 eV, or 148% of their measured size. Differences between metals' self-diffusion were off by 0.50 eV, or 54% of their measured size. Most guests' measurements are of the triple product, which includes segregation, and were compared with the route's top over the guest in the perfect crystal. The median of three of our higher-energy boundaries stood for a polycrystal. Each was taken in its easiest direction, though a real polycrystal needs the harder ones too."], "members": [{"member": "Σ3 (112)[1-10] symmetric tilt boundary", "r²SCAN": 0.39, "PBEsol": 0.43, "RPBE": 0.37}, {"member": "Σ7 (321)[-111] symmetric tilt boundary", "note": "For O on a site, at the boundary: the host can rebuild around it into a structure that is 0.20 eV lower in r²SCAN, at the relaxations' settings. That was set aside, so its forms here are only metastable.", "r²SCAN": -0.22, "PBEsol": -0.21, "RPBE": -0.22}, {"member": "Σ11 (332)[1-10] symmetric tilt boundary", "r²SCAN": 0.53, "PBEsol": 0.61, "RPBE": 0.59}, {"member": "Σ9 (114)[1-10] symmetric tilt boundary", "r²SCAN": 0.36, "PBEsol": 0.34, "RPBE": 0.32}, {"member": "Σ3 (111)[1-10] symmetric tilt boundary", "r²SCAN": 0.89, "PBEsol": 0.78, "RPBE": 0.8}, {"member": "Σ5 (310)[001] symmetric tilt boundary", "r²SCAN": 0.19, "PBEsol": 0.06, "RPBE": 0.12}, {"member": "Σ5 (210)[001] symmetric tilt boundary", "r²SCAN": 0.46, "PBEsol": 0.45, "RPBE": 0.4}], "agreement": {"margin": 0.05, "all methods": {"on_each_member's_sign": {"agree": 7, "disagree": 0}, "on_each_pair's_order": {"agree": 19, "disagree": 0, "too_close_to_tell": 2}}, "PBEsol against r²SCAN": {"on_each_member's_sign": {"agree": 7, "disagree": 0}, "on_each_pair's_order": {"agree": 19, "disagree": 0, "too_close_to_tell": 2}, "mean_difference": -0.02, "mean_absolute_difference_as_percent_of_the_mean_size": 13.2, "mean_absolute_difference_in_changes_between_members_as_percent_of_their_mean_size": 23.4}, "RPBE against r²SCAN": {"on_each_member's_sign": {"agree": 7, "disagree": 0}, "on_each_pair's_order": {"agree": 19, "disagree": 0, "too_close_to_tell": 2}, "mean_difference": -0.0314, "mean_absolute_difference_as_percent_of_the_mean_size": 11.2, "mean_absolute_difference_in_changes_between_members_as_percent_of_their_mean_size": 15.3}}}, {"quantity": "activation energy of that mover's dilute flux in the easiest direction less the perfect crystal's, in eV (with the segregation energy counted)", "methods_and_checks": ["r²SCAN forms and saddles in the DFT code, from a learned potential's search, with the other methods as single points on those structures, scaled to their own lattices. They're at 0 K, with one defect in a small periodic cell. Each activation energy counts from the lowest state in its own cell, so a boundary that binds the mover can have a higher one than the crystal and still carry more. H, B, C, N and O were made to travel only as interstitials. This sort missed its lab check, of activation energies in metals. Differences between guests in one metal were off by 0.41 eV, or 148% of their measured size. Differences between metals' self-diffusion were off by 0.50 eV, or 54% of their measured size. Most guests' measurements are of the triple product, which includes segregation, and were compared with the route's top over the guest in the perfect crystal. The median of three of our higher-energy boundaries stood for a polycrystal. Each was taken in its easiest direction, though a real polycrystal needs the harder ones too."], "members": [{"member": "Σ3 (112)[1-10] symmetric tilt boundary", "r²SCAN": 0.07, "PBEsol": 0.07, "RPBE": 0.07}, {"member": "Σ7 (321)[-111] symmetric tilt boundary", "note": "For O on a site, at the boundary: the host can rebuild around it into a structure that is 0.20 eV lower in r²SCAN, at the relaxations' settings. That was set aside, so its forms here are only metastable.", "r²SCAN": -0.44, "PBEsol": -0.53, "RPBE": -0.46}, {"member": "Σ11 (332)[1-10] symmetric tilt boundary", "r²SCAN": 0.24, "PBEsol": 0.22, "RPBE": 0.19}, {"member": "Σ9 (114)[1-10] symmetric tilt boundary", "r²SCAN": 0.01, "PBEsol": -0.01, "RPBE": -0.03}, {"member": "Σ3 (111)[1-10] symmetric tilt boundary", "r²SCAN": 0.3, "PBEsol": 0.16, "RPBE": 0.24}, {"member": "Σ5 (310)[001] symmetric tilt boundary", "r²SCAN": -0.25, "PBEsol": -0.41, "RPBE": -0.32}, {"member": "Σ5 (210)[001] symmetric tilt boundary", "r²SCAN": -0.17, "PBEsol": -0.25, "RPBE": -0.2}], "agreement": {"margin": 0.05, "all methods": {"on_each_member's_sign": {"agree": 6, "disagree": 0, "too_close_to_tell": 1}, "on_each_pair's_order": {"agree": 20, "disagree": 1}}, "PBEsol against r²SCAN": {"on_each_member's_sign": {"agree": 6, "disagree": 0, "too_close_to_tell": 1}, "on_each_pair's_order": {"agree": 20, "disagree": 1}, "mean_difference": -0.0729, "mean_absolute_difference_as_percent_of_the_mean_size": 34.5, "mean_absolute_difference_in_changes_between_members_as_percent_of_their_mean_size": 23.0}, "RPBE against r²SCAN": {"on_each_member's_sign": {"agree": 6, "disagree": 0, "too_close_to_tell": 1}, "on_each_pair's_order": {"agree": 20, "disagree": 0, "too_close_to_tell": 1}, "mean_difference": -0.0386, "mean_absolute_difference_as_percent_of_the_mean_size": 18.2, "mean_absolute_difference_in_changes_between_members_as_percent_of_their_mean_size": 9.0}}}]}